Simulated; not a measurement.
{"formula": "Y4TiO4Se4", "space_group": "C2/m", "property": "phonon spectrum", "method": {"name": "harmonic phonons by finite displacements in r²SCAN", "program": "Our DFT code for the forces and phonopy 4.13 for the interpolation, with our own scripts for the force constants and sums", "known_error": "In our tests of r²SCAN, 11 of 136 crystals with a measured structure had an imaginary mode, and in 7 crystals whose lowest mode was at 20i to 73i cm⁻¹, VASP's lay within 9 cm⁻¹ of it."}, "notes": ["The force constants are from frozen waves at 6 distinct wavevectors, on a superlattice that is at least 7 Å across.", "The LO–TO splitting is from Born charges and ε∞ found by perturbation theory in our DFT code with r²SCAN.", "The optical frequencies at Γ are without the shift of the longitudinal modes.", "The zone's boundary is listed only where a wave doubles the cell.", "The dispersion's lines are in the reciprocal axes of the conventional cell, and run from Γ up to the wave that doubles the primitive cell. A point with * is interpolated, which is least sure for the lowest branches, and can make a real mode imaginary. At ζ = 0 the longitudinal modes have their shift for that direction. On a superlattice under 10 Å across, a low mode with * can be off by half or more, as one was in our test of HfVGe.", "A negative frequency is an imaginary one.", "Wavevectors q are in the reciprocal axes of the conventional cell."], "caution": "Some of these results are doubtful; see the notes after them.", "structure": {"cell": {"a": 15.686, "b": 3.719, "c": 9.623, "beta": 117.78}, "sites": [["Y", "4i", 0.2227, 0, 0.3284], ["Y", "4i", 0.4745, 0, 0.6688], ["Ti", "2a", 0, 0, 0], ["O", "4i", 0.0519, 0, 0.2223], ["O", "4i", 0.3173, 0, 0.59], ["Se", "4i", 0.1162, 0, 0.6332], ["Se", "4i", 0.3774, 0, 0.9837]], "relaxed_in": "r²SCAN", "starting_structure": "a guess, made by putting other elements into another crystal's structure, and relaxing or resizing it with learned potentials"}, "values": {"has_imaginary_modes": true, "most_imaginary_frequency_cm-1": -116, "most_imaginary_at": "Γ", "highest_frequency_cm-1": 640, "optical_frequencies_at_gamma_cm-1": [-116, 70, 77, 86, 99, 102, 113, 115, 117, 117, 130, 133, 136, 137, 138, 152, 163, 169, 188, 219, 220, 236, 263, 300, 353, 368, 381, 410, 410, 415, 454, 477, 503, 520, 574, 622], "highest_longitudinal_frequency_at_gamma_cm-1": 640, "frequencies_at_zone_boundary_cm-1": {"q = (0, 0, 1/2)": [-116, 41, 49, 54, 62, 79, 82, 97, 111, 112, 115, 122, 123, 124, 128, 137, 140, 151, 156, 169, 173, 186, 199, 221, 238, 270, 313, 365, 367, 391, 401, 424, 446, 460, 502, 505, 519, 618, 626], "q = (1, 0, 1/2)": [-116, 43, 44, 62, 70, 82, 82, 89, 104, 109, 116, 117, 129, 130, 130, 139, 141, 153, 166, 167, 171, 176, 203, 218, 245, 268, 302, 352, 374, 382, 408, 412, 416, 453, 503, 520, 527, 612, 619], "q = (1, 0, 0)": [-116, 37, 57, 59, 73, 86, 89, 94, 96, 104, 121, 124, 129, 129, 130, 138, 140, 153, 157, 165, 169, 174, 188, 230, 230, 272, 304, 368, 373, 391, 401, 420, 459, 477, 499, 502, 514, 574, 629], "q = (1/2, 1/2, 0)": [33, 78, 106, 110, 111, 117, 125, 127, 127, 135, 138, 140, 143, 144, 150, 153, 158, 163, 165, 168, 173, 176, 234, 239, 260, 264, 299, 328, 344, 369, 379, 397, 399, 456, 482, 512, 538, 579, 596], "q = (1/2, 1/2, 1/2)": [34, 78, 91, 106, 118, 120, 125, 129, 131, 136, 137, 142, 144, 145, 147, 155, 160, 161, 166, 168, 174, 189, 218, 239, 258, 267, 300, 328, 343, 369, 380, 397, 397, 457, 480, 514, 540, 581, 594]}, "dispersion_cm-1": {"(ζ, 0, 0)": {"ζ = 0": [-116, 0, 0, 0, 70, 77, 86, 99, 109, 113, 116, 117, 117, 130, 133, 136, 138, 140, 152, 169, 185, 188, 220, 223, 236, 264, 305, 368, 381, 384, 410, 415, 445, 454, 499, 503, 520, 574, 622], "ζ = 1/2*": [-116, 31, 31, 60, 70, 72, 85, 99, 104, 109, 116, 117, 123, 130, 131, 138, 138, 146, 152, 169, 177, 184, 200, 232, 232, 268, 304, 368, 377, 385, 409, 416, 456, 461, 495, 503, 522, 572, 627], "ζ = 1": [-116, 37, 57, 59, 73, 86, 89, 94, 96, 104, 121, 124, 129, 129, 130, 138, 140, 153, 157, 165, 169, 174, 188, 230, 230, 272, 304, 368, 373, 391, 401, 420, 459, 477, 499, 502, 514, 574, 629]}, "(0, ζ, 0)": {"ζ = 0": [0, 0, 0, 70, 77, 79, 86, 99, 102, 113, 115, 117, 130, 133, 135, 137, 138, 152, 163, 169, 186, 188, 219, 220, 236, 263, 300, 353, 368, 410, 410, 415, 448, 461, 477, 503, 520, 574, 622], "ζ = 1/2*": [33, 78, 106, 110, 111, 121, 122, 125, 128, 133, 139, 141, 143, 145, 148, 153, 160, 162, 164, 169, 173, 176, 235, 241, 255, 267, 299, 328, 343, 373, 376, 397, 399, 458, 481, 510, 540, 578, 596], "ζ = 1": [-116, 37, 57, 59, 73, 86, 89, 94, 96, 104, 121, 124, 129, 129, 130, 138, 140, 153, 157, 165, 169, 174, 188, 230, 230, 272, 304, 368, 373, 391, 401, 420, 459, 477, 499, 502, 514, 574, 629]}, "(0, 0, ζ)": {"ζ = 0": [-116, 0, 0, 0, 70, 77, 86, 99, 109, 113, 116, 117, 117, 130, 133, 136, 138, 152, 162, 169, 171, 188, 220, 223, 236, 263, 309, 367, 368, 381, 410, 415, 443, 454, 503, 513, 520, 622, 624], "ζ = 1/4*": [-116, 26, 27, 50, 67, 71, 82, 104, 109, 114, 115, 115, 121, 130, 130, 136, 139, 151, 160, 168, 172, 187, 207, 227, 234, 268, 311, 365, 368, 384, 409, 417, 445, 457, 503, 509, 520, 620, 626], "ζ = 1/2": [-116, 41, 49, 54, 62, 79, 82, 97, 111, 112, 115, 122, 123, 124, 128, 137, 140, 151, 156, 169, 173, 186, 199, 221, 238, 270, 313, 365, 367, 391, 401, 424, 446, 460, 502, 505, 519, 618, 626]}}, "density_of_states": {"bin_width_cm-1": 40, "percent_of_modes": [1, 7, 13, 24, 12, 6, 4, 3, 4, 6, 5, 3, 4, 3, 4, 1], "percent_imaginary": 0.5}, "mean_frequency_cm-1": null, "zero_point_energy_meV_per_atom": null, "vibrational_entropy_J_per_K_mol_atoms": null, "isochoric_heat_capacity_J_per_K_mol_atoms": null}, "ground_state": {"method": "r²SCAN", "program": "our DFT code", "energy_above_hull_meV_per_atom": 0, "magnetic_order": "none"}, "notes_on_the_results": {"notes": ["There are imaginary modes at 4 of the 6 wavevectors that were calculated. The lowest calculated mode is 116i cm⁻¹ at Γ. It has 81% of its kinetic energy on Ti and 19% on Se, and moves the atoms mostly along b. Ti moves furthest. So the crystal would distort at 0 K, unless zero-point motion prevents it. Heat can make such a structure stable, which harmonic phonons can't show.", "The sums over the modes don't count as values, since they need every mode to be real. With every imaginary mode, which is 0.5% of all, taken as a real one of the same size, the sums over the zone give a mean frequency of 244 cm⁻¹, a zero-point energy of 45.3 meV per atom, and at 298 K an entropy of 28.0 and a heat capacity of 21.6 J/(K·mol of atoms). The lowest gap in the spectrum runs from 272 to 293 cm⁻¹.", "The remaining notes are on the crystal's structure and ground state.", "At its size, the gap in r²SCAN is typically 20 to 40% too narrow, by our tests, and can be under half the real one."]}, "run_times": {"this_property": ["Our DFT code, r²SCAN single point, 113 runs: from 29 s (13 atoms, 256 k-points) to 99 s (26 atoms, 128 k-points) on 16 vCPUs, summing to 1.8 h.", "Our DFT code, r²SCAN DFPT permittivity and Born charges with their ground state (13 atoms, 160 k-points, 810-point k-mesh for the density and further k-points of its own for the field's response): 6.5 min on 16 vCPUs (AMD EPYC).", "phonopy, phonon spectrum and thermal properties from given force constants (13 atoms): 13 s on 4 vCPUs (Intel Xeon).", "phonopy, phonon density of states from given force constants (13 atoms): 5 s on 4 vCPUs (Intel Xeon).", "phonopy, phonon dispersion from given force constants (13 atoms): 1 s on 4 vCPUs (Intel Xeon).", "Together these used 30 vCPU-hours."]}}